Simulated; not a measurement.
{"series": "On CuBr(110), one Cu atom takes 2 of a neutral base", "what_changes": "the ligand", "about": "These values are gathered from the members' own records, and the series may have further members that aren't given here. A pair of members is compared in the methods that have both. The methods disagree on it if two put it in opposite orders, each by more than any stated margin, and it's otherwise too close to tell if one is within that margin. Signs are counted likewise. A percentage is null where the mean size is within the margin. Agreement between methods doesn't show that they're right.", "quantities": [{"quantity": "the energy to take up the last ligand, in eV"}, {"quantity": "the energy for the atom to leave with its ligands, in eV"}, {"quantity": "the energy of the whole removal from this site, in eV"}, {"quantity": "the energy of the whole removal from the bulk crystal, in eV", "methods_and_checks": ["A model of a step in thermal atomic layer etching. Materials and reagents are varied systematically, so this pair needn't be a known or workable etch. Each value is the energy of its equation's right side less the left, so a large positive one is a very unfavourable step. What isn't in square brackets is a gas. Each gas is the one written molecule, though some would condense or form dimers, as those of Al and Ga do strongly. Plane-wave PAW DFT, with no zero-point terms. Learned potentials proposed the structures, r²SCAN+rVV10 converged them, and any other method is a single point on those. RPBE has no dispersion term, so can put a state that dispersion binds, as it does a large adsorbed molecule, far too high. This sort of step hasn't been checked against measurements on surfaces. With two or more ligands on the atom, one search alone can miss a far lower form. "], "agreement": {"margin": 0.03, "all methods but RPBE": {"on_each_pair's_order": {"agree": 4, "disagree": 2}}, "all methods": {"on_each_pair's_order": {"agree": 4, "disagree": 2}}, "HSE06-D3(BJ) against r²SCAN+rVV10": {"on_each_pair's_order": {"agree": 5, "disagree": 1}, "mean_difference": 0.465, "mean_absolute_difference_as_percent_of_the_mean_size": 117.0}, "rev-vdW-DF2 against r²SCAN+rVV10": {"on_each_pair's_order": {"agree": 6, "disagree": 0}, "mean_difference": -0.0525, "mean_absolute_difference_as_percent_of_the_mean_size": 22.0}, "ωB97M-V against r²SCAN+rVV10": {"on_each_pair's_order": {"agree": 4, "disagree": 2}, "mean_difference": 0.367, "mean_absolute_difference_as_percent_of_the_mean_size": 92.5}, "RPBE against r²SCAN+rVV10": {"on_each_pair's_order": {"agree": 6, "disagree": 0}, "mean_difference": -0.38, "mean_absolute_difference_as_percent_of_the_mean_size": 95.6}}}]}